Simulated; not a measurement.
{"property": "local vibrational modes of a defect", "host": "silicon", "formula": "Si", "defect": "Au on a site of Si paired with C on a site of Si", "symbol": "Au_Si–C_Si", "charge": "-1", "space_group_of_the_host": "Fd-3m", "series": ["Local modes of C on a site of Si paired with another defect, in silicon", "Local modes of Au_Si–C_Si in silicon, by charge", "Local modes of Au_Si–C_Si(-1) across hosts"], "method": "Every value is calculated by DFT, and not measured, in the plane-wave PAW program VASP 6.6.1, and is in the meta-GGA r²SCAN unless it's under another method's name. The cell has 216 sites, on the lattice of r²SCAN in our DFT code, with one mean-value k-point, a cutoff of 500 eV and the PAW files Au_sv_GW, C_GW_new and Si. Its charge has a uniform background, and its forces no correction for that. Each run began with a rough one in PBEsol, from neutral atoms, whose mismatch in charge can set off a BRMIX warning there. The form and spin that it starts from were the lowest at this charge in HSE06, in a search of many sites, shapes and spins in our DFT code, on an earlier build, in which this charge is stable for some Fermi levels. That leaves out states whose carrier spreads into the host's bands. Such a search misses a lower form in about 4% of cases. r²SCAN relaxed that start, and moved the light atom (C#1) by ±0.02 Å along three axes. The other force constants began as the perfect supercell's in r²SCAN, with guessed springs for new bonds. Those that a local mode needs were then calculated, by further moves along it, until at least 95% of it lay along calculated moves. That analysis is by our own code. To compare methods, r²SCAN, the screened hybrid HSE06 and the GGAs PBEsol and RPBE were each set to relax the defect in a cell of 64 sites with one k-point, and to move it there along the highest of those modes, up to three (only the highest of a degenerate set), allowing for a small change in their shape. All keep that one lattice. Each method's own would change its values. There is no dispersion term, spin–orbit coupling, temperature or zero-point expansion of the lattice.", "lab_check": "For modes of heavier atoms, r²SCAN passed a check against 45 measured lines in semiconductors, with none in an oxide. It found no mode for one. Its harmonic values of the rest were 2.0% off on average and 9% at worst, and its changes between defects in one host were 8% off, with the right sign in 269 of the 270 that were over 3%. HSE06 was about 2% off, and PBEsol and RPBE 3 to 4% too low. Over both H and heavier atoms, 45 isotope shifts were 4.6% off. Most of the measured lines were read in abstracts, reviews and tables, and no mode in a gap of the host's bands was among them.", "known_error": "In four defects in silicon, a 2×2×2 k-mesh changed the local modes in this cell by at most 1.3%. But it changed the two of H beside Pt by 6% and 25%, and H beside Ag didn't converge on it, so a defect with a deep level and a soft bond can be much further off. Harder PAW files at 950 eV changed 115 defects' modes by 0.5% on average and 7% at most. Moving every atom changed three defects' by at most 0.2%. A mode near a band's edge can count as local in one cell and not in another, and one can be missed if it's weakly localised, above all in a gap, or if it lies mostly on a displaced neighbour. Under 1,000 cm⁻¹ HSE06's values, which come from its forces, are now and then rough. ", "definitions": "A local mode here lies outside the perfect crystal's phonon bands (over 1% above their top, or in a gap and 2.5% clear of them), and has at least 30% of its kinetic energy on the light atoms and their neighbours. The defect's other atoms may have modes of their own, which are given apart, and only where they were calculated and lie over 2% above the bands. The point group is that of the atoms within about 3 Å of the defect, to 0.05 Å. Modes that it makes degenerate are given as one, at their mean, since the cell's shape and its k-points can split them, and can lower the point group too. Wavenumbers are harmonic unless they're called anharmonic, and are for each element's commonest isotope. Whether a mode shows in infrared absorption or Raman scattering isn't calculated. A light atom's force constants and own wavenumbers are with every other atom held, along its three principal axes, and aren't lines of a spectrum. Its quartiles are those of the wavenumbers among which its kinetic energy along that axis is shared once all atoms move. Inside the host's bands these are rough, since they rest mostly on the perfect crystal's force constants, and are no sharp lines. A small v is a vacancy.", "structure_in_r²SCAN": {"shape": "One C lies 0.33 Å from a 4-fold site of Si, with 3 Si at 1.92 to 1.93 Å and 1 Au at 2.28 Å. One Au lies 0.40 Å from a 4-fold site of Si, with 1 C at 2.28 Å and 3 Si at 2.44 to 2.46 Å. Those two atoms are 2.28 Å apart.", "point_group": "C3v", "atoms_Å": {"C#1": "0.000 0.000 0.000", "Si#2": "1.017 1.277 -1.015", "Si#3": "1.016 -1.017 1.282", "Si#4": "-1.281 -1.021 -1.015", "Au#5": "-1.324 1.295 1.326"}, "largest_force_left_eV/Å": 0.01}, "electrons_in_r²SCAN": {"net_spin_μB": 2, "moments_in_the_atoms'_spheres_μB": {"Au#5": 0.23}, "least_gap_within_one_spin_at_the_k_point_eV": 0.65, "energies_of_other_net_spins_above_it_unrelaxed_with_64_sites_and_one_k_point_eV": {"0 μB, with every electron paired (opposed spins weren't tried, and may lie lower)": 0.02, "4 μB": 1.2}}, "top_of_the_host's_phonon_bands_in_r²SCAN": "519 cm⁻¹, from the force constants of a perfect cell of 216 sites.", "local_modes": [{"r²SCAN_wavenumber_cm⁻¹": 686, "degeneracy": 2, "split_in_this_cell_into_cm⁻¹": [687, 685], "lies": "32% above the host's phonon bands", "shares_of_its_kinetic_energy": {"C#1": 0.79, "Si#2": 0.07, "Si#3": 0.07, "Si#4": 0.07}, "isotopes_in_r²SCAN": [{"change": "¹³C in place of ¹²C at C#1", "wavenumber_cm⁻¹": 665, "shift_cm⁻¹": -21.2}], "by_method_with_64_sites_and_one_k_point_cm⁻¹": {"r²SCAN": 687, "HSE06": 698, "PBEsol": 690, "RPBE": 684}, "methods'_range_as_%_of_their_mean": 2.1}], "light_atoms_in_r²SCAN": [{"atom": "C#1", "neighbours_Å": {"Si#2": 1.922, "Si#3": 1.926, "Si#4": 1.927, "Au#5": 2.278}, "principal_axes": [{"axis": "-0.40 -0.81 0.43", "force_constant_eV/Å²": 17.2, "own_wavenumber_cm⁻¹": 624, "quartiles_cm⁻¹": [690, 690, 690]}, {"axis": "0.72 0.02 0.70", "force_constant_eV/Å²": 17.1, "own_wavenumber_cm⁻¹": 623, "quartiles_cm⁻¹": [690, 690, 690]}, {"axis": "-0.57 0.59 0.57", "force_constant_eV/Å²": 9.17, "own_wavenumber_cm⁻¹": 456, "quartiles_cm⁻¹": [420, 480, 500]}]}], "bonds_by_method_with_64_sites_and_one_k_point_Å": {"mean from C#1 to Si#2, Si#3 and Si#4": {"r²SCAN": 1.936, "HSE06": 1.932, "PBEsol": 1.932, "RPBE": 1.938}}, "host_crystal": {"primitive_cell_Å": ["0.0000 2.7221 -2.7221", "-2.7221 -2.7221 0.0000", "0.0000 2.7221 2.7221"], "supercell_matrices": {"216 sites": [[-3, -6, -3], [-3, 0, 3], [-3, 0, -3]], "64 sites": [[-2, -4, -2], [-2, 0, 2], [-2, 0, -2]]}}, "run_times": ["r²SCAN relaxation, force constants and local modes, in VASP, in the main cell (216 atoms): 7,315 s on 32 vCPUs (AMD EPYC).", "r²SCAN relaxation and displacements, in VASP, in the small cell (64 atoms): 645 s on 16 vCPUs (AMD EPYC).", "HSE06 relaxation and displacements, in VASP, in the small cell (64 atoms): 591 s on 32 vCPUs (Intel Xeon).", "PBEsol relaxation and displacements, in VASP, in the small cell (64 atoms): 232 s on 16 vCPUs (Intel Xeon).", "RPBE relaxation and displacements, in VASP, in the small cell (64 atoms): 223 s on 16 vCPUs (AMD EPYC).", "r²SCAN single point at another spin, in VASP, in the small cell, 2 runs (64 atoms): 61 to 69 s each on 16 vCPUs (AMD EPYC)."]}